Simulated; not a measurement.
{"formula": "YTiSn", "space_group": "P4/nmm", "property": "magnetic ground state among collinear orders", "method": {"name": "r²SCAN", "program": "dft", "known_error": "On metals with no moment on V to Ni or in an f shell in our tests, it told rightly whether a magnet has a net moment or is an antiferromagnet in 4 of 7, gave moments to 7 of 18 that have no magnetic order, and made weak magnets' moments several times too large. Its competing phases and elements may have used any of our builds. Put on one zero, their energies agreed within 0.13 meV per atom in nine of ten, but about one magnetic run in fifty ended in another state."}, "notes": ["The moments are spins alone, and a site's is that within a sphere whose radius is about 0.4 of its atom's shortest bond.", "The values with spin–orbit coupling rest on a further run, with no atom moved and the spins started along c. All the others leave it out.", "r²SCAN can give a metal moments that are too large, or that the real one lacks, and can choose the wrong order."], "caution": "Some of these results are doubtful; see the notes after them.", "values": {"magnetic_order": "ferromagnetic", "kind_of_order_is_decided_in_this_method": true, "net_moment_μB_per_formula_unit": 0.59, "magnetisation_T": 0.095, "site_moments_μB": {"Y": -0.17, "Ti": 0.83}, "spin_polarisation_at_fermi_level_percent": -26, "with_spin_orbit": {"sizes_of_spin_moments_μB": {"Y": 0.17, "Ti": 0.83}, "net_spin_moment_μB_per_formula_unit": 0.57}, "without_it_on_the_same_k_points": {"sizes_of_spin_moments_μB": {"Y": 0.17, "Ti": 0.82}, "net_spin_moment_μB_per_formula_unit": 0.57}, "list_of_orders": [{"order": "parallel spins", "energy_meV_per_magnetic_atom": 0}, {"order": "spins opposed in none of the Ti–Ti pairs at 3.01 Å, none at 4.25 Å and half at 8.02 Å", "energy_meV_per_magnetic_atom": 10.7}, {"order": "spins opposed in none of the Ti–Ti pairs at 3.01 Å, none at 4.25 Å and all at 8.02 Å", "energy_meV_per_magnetic_atom": 21}, {"order": "spins opposed in half of the Ti–Ti pairs at 3.01 Å, all at 4.25 Å and none at 8.02 Å", "energy_meV_per_magnetic_atom": 63}, {"order": "spins opposed in all of the Ti–Ti pairs at 3.01 Å, none at 4.25 Å and none at 8.02 Å (0.3 μB on Ti)", "energy_meV_per_magnetic_atom": 134}]}, "structure": {"origin_choice": 2, "cell": {"a": 4.253, "c": 8.025}, "sites": [["Y", "2c", 0.25, 0.25, 0.3448], ["Ti", "2a", 0.75, 0.25, 0], ["Sn", "2c", 0.25, 0.25, 0.7526]], "relaxed_in": "r²SCAN", "starting_structure": "a guess, made by putting other elements into another crystal's structure, and relaxing or resizing it with learned potentials"}, "ground_state": {"method": "r²SCAN", "program": "dft", "energy_above_hull_meV_per_atom": 0}, "notes_on_the_results": {"notes": ["By their coarse meshes of k-points, the list's energies can be several meV off.", "The polarisation is averaged over about 0.1 eV, and is negative since it favours the minority spin.", "This is the lowest state found from ten collinear starts. The list's distances and energies, per Ti, are from rougher runs with fewer k-points, on the structure relaxed from parallel spins. With the two compared states relaxed and with the full k-points, the best other state of short period (spins opposed in none of the pairs at 3.01 Å, none at 4.25 Å and all at 8.02 Å) lies 17.9 meV per Ti higher. An order that turns over less often, as with two layers up and two down, or unevenly, as with one spin in four, lies closer to parallel spins, at +9.2 meV per Ti with the full k-points, but isn't counted as the best other state. The list leaves out further states, from +66 up."]}}